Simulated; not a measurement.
{"material": "C2/m Hf₂Te(001) on R3m InSe(0001)", "family": "metals on semiconductors and insulators", "design": {"substrate": "InSe R3m", "film": "Hf2Te", "fit": 1}, "method": "One abrupt interface between two stoichiometric slabs in vacuum, at 0 K, with the film strained to the substrate. Indices are on the axes of each space group's standard setting. Each crystal was relaxed beforehand in r²SCAN+rVV10 in VASP. The learned potential PET-MAD ranked its faces and endings, and with D3 chose the arrangement, and but for magnetic metals and some other magnets set the film's thinning and inner displacements and each slab's far face, which DFT holds as they are. r²SCAN+rVV10 in our DFT code (PAW, 480 eV, dipole correction) relaxed up to 6 Å on each side of the interface, and the same atoms of each slab alone, for up to three pairs of endings. The values are those of the pair with the highest work of separation less the cost of its two cuts, which is the potential's less what the bare slabs gain in DFT. Band edges are those of the unstrained bulk crystals in HSE06, plus any spin–orbit shift from r²SCAN in VASP, lined up by the atoms' potentials in each slab's middle, and followed to the interface along any field there.", "check_against_measurements": {"summary": "The barriers were compared with published measurements on 249 pairs, whatever face was measured and with a pair's two barriers related by its measured gap, and were 0.45 eV off for electrons and 0.53 for holes (root mean square), with the largest misses on wide gaps. Their differences between two substrates under one metal beat predicting none, though for electrons only narrowly without the gaps of over 5 eV, but those between two metals on one substrate didn't: they were 0.44 eV off against 0.38, though 70% of those measured at 0.2 eV or more had the right sign. The works were compared with those of 62 pairs, mostly from liquid drops on ceramics or glass and then raised by 28% (the median by which the solid metals' calculated surface energies exceed their liquids' measured surface tensions), and were 0.76 J/m² too high on average, most of all on nitrides, SiC and diamond, and their differences were worse than predicting none (1.04 against 0.54 J/m²). The dipole is unchecked. Where two metals' barriers were calculated to differ by 0.65 eV or more, the measured difference was typically a third of that, so a ranking of metals is the calculation's, and may not hold in real contacts. The 25 electron barriers that were calculated at 0.6 eV or less, with 1.5 eV or more for holes, were 0.5 eV too low on average. About a fifth of the library was added after this comparison: most of its magnets, ordered alloys and semimetals, every crystal of over 24 atoms, and those with Pr, Nd or a noble gas. Eleven electron barriers with those metals, seven of them Cr's, were then 0.77 eV off, or 0.43 without Cr on BN, which was 2.2 eV too low. Three more were stopped unfinished.", "properties": {"electron barrier": {"bar": "missed, with an error in a change of substrate of 0.63 eV, against a bar of 0.40 and 1.31 for predicting no change", "least_change_taken_as_resolved": "0.65 eV"}, "hole barrier": {"bar": "missed, with an error in a change of substrate of 0.80 eV, against a bar of 0.40 and 1.71 for predicting no change", "least_change_taken_as_resolved": "0.8 eV"}}, "failed": {"a barrier's change between two metals on one substrate": "an error of 0.44 eV, against a bar of 0.40 and 0.38 for predicting no change", "work of separation": "an error in a change of 1.04 J/m², against a bar of 0.45 and 0.54 for predicting no change"}}, "known_limit": "Against measurements of liquid metals on crystals with a gap, this method's works of separation did worse than predicting no change. They are those of ideal, clean faces, and can be many times the measured ones, above all on diamond, SiC and nitrides. Our DFT code often warns that a k-mesh, which is shifted off Γ, lacks the crystal's symmetry. For 107 bulk crystals with that warning, the HSE06 gaps were within 0.1 eV of VASP's. Its effect on the slabs is untested.", "warnings": ["Nothing tests how far the two crystals would react in time, or whether this interface could be grown. Other faces, endings or oxygen contents can give very different values."], "caution": "Some of these results are doubtful; see the notes after them.", "substrate": {"formula": "InSe", "space_group": "R3m", "lattice_lengths_A": [4.022, 4.022, 25.297], "face": "(0001)", "cells_in_the_ending": 1, "outer_planes_before_relaxing": "Se, In at 1.3 Å", "on_the_relaxed_bare_face": "each element's outermost atom lies at a depth of 0.0 Å for Se and 1.3 Å for In", "hse06_gap_eV": 1.12, "r2scan_rvv10_gap_without_spin_orbit_coupling_eV": 0.8, "spin_orbit_coupling_included": true, "bare_ionisation_energy_eV": 5.68, "bare_electron_affinity_eV": 4.55}, "film": {"formula": "Hf2Te", "space_group": "C2/m", "lattice_lengths_A": [15.157, 3.735, 10.036], "face": "(001)", "cells_in_the_ending": 1, "outer_planes_before_relaxing": "HfTe, Te at 0.7 Å, Hf at 2.2 Å, Hf at 2.6 Å", "on_the_relaxed_bare_face": "each element's outermost atom lies at a depth of 0.0 Å for Te and 0.3 Å for Hf", "note": "The lattice lengths are the unstrained crystal's, and the bare levels the strained film's.", "bare_work_function_eV": 3.46}, "fit": "4 cells of Hf₂Te(001) on 8 of InSe(0001), with [1-10] along [1-210], in 112.1 Å² and 192 atoms; the film is strained by +3.3% and −4.1% in the plane and +1.0% along its normal", "values": {"electron_barrier_eV": 0.12, "hole_barrier_eV": 1.01, "work_of_separation_J_per_m2": 0.56, "shortest_distance_across_A": 2.62, "interface_dipole_eV": -1.22}, "standard_errors": {"electron_barrier_eV": 0.2, "hole_barrier_eV": 0.2, "interface_dipole_eV": 0.2}, "definitions": {"electron_barrier_eV": "The substrate's conduction edge less the Fermi level.", "hole_barrier_eV": "The Fermi level less the substrate's valence edge.", "work_of_separation_J_per_m2": "The energy to part the interface into two relaxed slabs, with the film still strained.", "shortest_distance_across_A": "The shortest distance between an atom of the substrate and one of the film.", "interface_dipole_eV": "How far joining raises the film's levels against the substrate's, from where a common vacuum level puts them.", "standard_errors": "Rough allowances for tied endings, a field in a slab, charge in r²SCAN's bands or a semimetal's gap on the k-mesh. They aren't statistical, and leave out the method's own error."}, "search": ["the learned potential PET-MAD, with D3's dispersion, relaxed 32 placings, and has a work of separation of 0.63 J/m² for this one", "InSe ends, before relaxing and in one cell of its face, in Se, In at 1.3 Å", "Hf₂Te ends, before relaxing and in one cell of its face, in HfTe, Te at 0.7 Å, Hf at 2.2 Å, Hf at 2.6 Å"], "other_endings": [], "bonding": "shortest distance across 2.62 Å (Hf–Se, the film's atom first); contacts within 1.17 times their covalent radii and 0.7 Å of both atoms' shortest: Hf–Se 3.6 per nm² at 2.62–2.97 Å", "structure": {"cell_A": [[-8.044, 0.0, 0.0], [4.022, -13.933, 0.0], [0.0, 0.0, 56.0]], "symbols": "Se In In Se Se In In Se Se In In Se Se In In Se Se In In Se Se In In Se Se In In Se Se In In Se Se In In Se Se In In Se Se In In Se Se In In Se Se In In Se Se In In Se Se In In Se Se In In Se Se In In Se Se In In Se Se In In Se Se In In Se Se In In Se Se In In Se Se In In Se Se In In Se Hf Te Te Hf Hf Hf Hf Hf Hf Te Te Hf Hf Te Te Hf Hf Hf Hf Hf Hf Te Te Hf Hf Te Te Hf Hf Hf Hf Hf Hf Te Te Hf Hf Te Te Hf Hf Hf Hf Hf Hf Te Te Hf Hf Te Te Hf Hf Hf Hf Hf Hf Te Te Hf Hf Te Te Hf Hf Hf Hf Hf Hf Te Te Hf Hf Te Te Hf Hf Hf Hf Hf Hf Te Te Hf Hf Te Te Hf Hf Hf Hf Hf Hf Te Te Hf", "substrate_atoms": 96, "positions_from_the_learned_potential_A": [[0.0, -6.96, 6.6], [-2.01, -8.12, 7.88], [-2.01, -8.13, 10.67], [2.01, -10.45, 11.94], [-2.01, -8.13, 15.05], [0.0, -9.29, 16.32], [-0.0, -9.29, 19.1], [-2.01, -8.13, 20.37], [-0.0, -9.29, 23.48], [-2.0, -10.43, 24.72], [-3.88, -7.06, 27.54], [0.31, -9.29, 28.84], [-2.01, -3.48, 6.6], [-4.02, -4.64, 7.88], [-4.02, -4.64, 10.67], [-0.0, -6.97, 11.94], [-4.02, -4.64, 15.05], [-2.01, -5.81, 16.32], [-2.01, -5.81, 19.1], [-4.02, -4.64, 20.37], [-2.01, -5.81, 23.48], [-4.03, -6.97, 24.74], [-6.1, -3.5, 27.57], [-1.92, -5.85, 28.85], [0.0, -13.93, 6.6], [-6.03, -1.15, 7.88], [-6.03, -1.16, 10.67], [-2.01, -3.48, 11.94], [-6.03, -1.16, 15.05], [-4.02, -2.32, 16.32], [-4.02, -2.32, 19.1], [-6.03, -1.16, 20.37], [-4.02, -2.32, 23.48], [-6.03, -3.49, 24.74], [3.88, -13.92, 27.51], [-4.1, -2.38, 28.95], [-4.02, -6.96, 6.6], [2.02, -8.12, 7.88], [2.01, -8.13, 10.67], [-2.01, -10.45, 11.94], [2.01, -8.13, 15.05], [-4.02, -9.29, 16.32], [-4.02, -9.29, 19.1], [2.01, -8.13, 20.37], [-4.02, -9.29, 23.48], [2.01, -10.46, 24.72], [0.12, -6.95, 27.55], [-3.89, -9.36, 28.88], [-6.03, -3.48, 6.6], [0.0, -4.64, 7.88], [-0.0, -4.64, 10.67], [-4.02, -6.97, 11.94], [-0.0, -4.64, 15.05], [-6.03, -5.81, 16.32], [-6.03, -5.81, 19.1], [-0.0, -4.64, 20.37], [-6.03, -5.81, 23.48], [0.0, -6.96, 24.73], [-2.06, -3.55, 27.54], [-5.86, -5.85, 28.91], [-4.02, -13.93, 6.6], [-2.01, -1.15, 7.88], [-2.01, -1.16, 10.67], [-6.03, -3.48, 11.94], [-2.01, -1.16, 15.05], [0.0, -2.32, 16.32], [-0.0, -2.32, 19.1], [-2.01, -1.16, 20.37], [-0.0, -2.32, 23.48], [-2.03, -3.48, 24.73], [-4.09, -0.07, 27.52], [-0.1, -2.29, 28.78], [2.02, -10.44, 6.6], [0.0, -11.6, 7.88], [-0.0, -11.61, 10.67], [4.02, -13.93, 11.94], [-0.0, -11.61, 15.05], [2.01, -12.77, 16.32], [2.01, -12.77, 19.1], [-0.0, -11.61, 20.37], [2.01, -12.77, 23.48], [-4.01, -0.01, 24.72], [-1.85, -10.38, 27.51], [1.82, -12.84, 29.0], [-2.01, -10.44, 6.6], [-4.02, -11.6, 7.88], [-4.02, -11.61, 10.67], [-0.0, -13.93, 11.94], [-4.02, -11.61, 15.05], [-2.01, -12.77, 16.32], [-2.01, -12.77, 19.1], [-4.02, -11.61, 20.37], [-2.01, -12.77, 23.48], [4.0, -13.92, 24.71], [2.21, -10.57, 27.51], [-2.08, -12.74, 28.66], [-4.92, -0.45, 48.99], [1.7, -13.2, 49.4], [-2.52, -12.08, 48.65], [-2.09, -1.17, 47.17], [-0.0, -12.75, 46.71], [-2.96, -13.86, 46.3], [2.52, -13.36, 44.78], [-4.46, -0.55, 44.33], [-2.41, -12.19, 43.91], [-1.99, -1.22, 42.49], [-6.23, -0.13, 41.77], [0.47, -12.88, 41.74], [-4.95, -0.48, 39.2], [1.76, -13.23, 39.17], [-2.49, -12.14, 38.44], [-2.07, -1.17, 37.02], [-0.01, -12.79, 36.6], [-7.0, -0.0, 36.15], [2.49, -13.4, 34.63], [-4.44, -0.58, 34.19], [-2.42, -12.19, 33.79], [-1.98, -1.25, 32.3], [-6.15, -0.18, 31.67], [0.52, -12.87, 31.66], [-5.92, -3.93, 48.99], [-3.33, -2.75, 49.4], [-7.54, -1.63, 48.65], [-3.09, -4.65, 47.17], [-5.03, -2.3, 46.71], [0.06, -3.41, 46.3], [-2.5, -2.91, 44.78], [-5.46, -4.04, 44.33], [-7.44, -1.74, 43.91], [-3.0, -4.7, 42.49], [0.81, -3.61, 41.77], [-4.55, -2.43, 41.74], [-5.96, -3.96, 39.2], [-3.27, -2.78, 39.17], [-7.52, -1.69, 38.44], [-3.08, -4.65, 37.02], [-5.04, -2.34, 36.6], [0.04, -3.49, 36.15], [-2.55, -2.96, 34.62], [-5.48, -4.09, 34.21], [-7.42, -1.73, 33.8], [-3.04, -4.76, 32.3], [0.88, -3.64, 31.68], [-4.54, -2.45, 31.72], [1.11, -7.42, 48.99], [-4.33, -6.23, 49.4], [-0.5, -5.12, 48.65], [-4.1, -8.13, 47.17], [-6.03, -5.78, 46.71], [-0.95, -6.9, 46.3], [-3.51, -6.39, 44.78], [1.57, -7.52, 44.33], [-0.4, -5.22, 43.91], [-4.0, -8.18, 42.49], [-0.2, -7.09, 41.77], [-5.56, -5.92, 41.74], [1.08, -7.44, 39.2], [-4.27, -6.27, 39.17], [-0.48, -5.18, 38.44], [-4.08, -8.13, 37.02], [-6.05, -5.82, 36.6], [-0.97, -6.97, 36.15], [-3.57, -6.45, 34.63], [1.53, -7.59, 34.18], [-0.41, -5.22, 33.79], [-4.08, -8.23, 32.31], [-0.21, -7.13, 31.67], [-5.64, -5.96, 31.7], [0.11, -10.9, 48.99], [2.7, -9.71, 49.4], [-1.51, -8.6, 48.65], [2.94, -11.62, 47.17], [1.0, -9.26, 46.71], [-1.96, -10.38, 46.3], [-4.52, -9.87, 44.78], [0.57, -11.0, 44.33], [-1.41, -8.71, 43.91], [3.04, -11.67, 42.49], [-1.21, -10.58, 41.77], [1.48, -9.4, 41.74], [0.08, -10.93, 39.2], [2.76, -9.75, 39.17], [-1.48, -8.66, 38.44], [2.96, -11.62, 37.02], [0.99, -9.31, 36.6], [-1.97, -10.45, 36.15], [-4.56, -9.92, 34.64], [0.55, -11.04, 34.16], [-1.44, -8.71, 33.78], [3.03, -11.67, 32.32], [-1.24, -10.65, 31.66], [1.38, -9.45, 31.62]], "relaxed_positions_A": [[0.0, -6.96, 6.6], [-2.01, -8.12, 7.88], [-2.01, -8.13, 10.67], [2.01, -10.45, 11.94], [-2.01, -8.13, 15.05], [0.0, -9.29, 16.32], [0.0, -9.29, 19.1], [-2.01, -8.13, 20.37], [0.0, -9.29, 23.48], [-2.0, -10.43, 24.73], [-3.91, -7.0, 27.52], [0.47, -9.4, 28.79], [-2.01, -3.48, 6.6], [-4.02, -4.64, 7.88], [-4.02, -4.64, 10.67], [0.0, -6.97, 11.94], [-4.02, -4.64, 15.05], [-2.01, -5.81, 16.32], [-2.01, -5.81, 19.1], [-4.02, -4.64, 20.37], [-2.01, -5.81, 23.48], [-4.03, -6.98, 24.73], [-6.23, -3.4, 27.55], [-1.89, -5.81, 28.77], [0.0, -13.93, 6.6], [-6.03, -1.15, 7.88], [-6.03, -1.16, 10.67], [-2.01, -3.48, 11.94], [-6.03, -1.16, 15.05], [-4.02, -2.32, 16.32], [-4.02, -2.32, 19.1], [-6.03, -1.16, 20.37], [-4.02, -2.32, 23.48], [-6.04, -3.48, 24.74], [3.78, -13.48, 27.46], [-4.17, -2.43, 28.92], [-4.02, -6.96, 6.6], [2.02, -8.12, 7.88], [2.01, -8.13, 10.67], [-2.01, -10.45, 11.94], [2.01, -8.13, 15.05], [-4.02, -9.29, 16.32], [-4.02, -9.29, 19.1], [2.01, -8.13, 20.37], [-4.02, -9.29, 23.48], [1.98, -10.42, 24.81], [0.14, -7.06, 27.56], [-3.78, -9.28, 28.83], [-6.03, -3.48, 6.6], [0.0, -4.64, 7.88], [0.0, -4.64, 10.67], [-4.02, -6.97, 11.94], [0.0, -4.64, 15.05], [-6.03, -5.81, 16.32], [-6.03, -5.81, 19.1], [0.0, -4.64, 20.37], [-6.03, -5.81, 23.48], [0.01, -6.99, 24.74], [-2.05, -3.47, 27.53], [-5.92, -5.8, 28.88], [-4.02, -13.93, 6.6], [-2.01, -1.15, 7.88], [-2.01, -1.16, 10.67], [-6.03, -3.48, 11.94], [-2.01, -1.16, 15.05], [0.0, -2.32, 16.32], [0.0, -2.32, 19.1], [-2.01, -1.16, 20.37], [0.0, -2.32, 23.48], [-2.02, -3.47, 24.73], [-4.05, -0.04, 27.57], [-0.16, -2.05, 28.68], [2.02, -10.44, 6.6], [0.0, -11.6, 7.88], [0.0, -11.61, 10.67], [4.02, -13.93, 11.94], [0.0, -11.61, 15.05], [2.01, -12.77, 16.32], [2.01, -12.77, 19.1], [0.0, -11.61, 20.37], [2.01, -12.77, 23.48], [-3.99, 0.02, 24.74], [-1.74, -10.39, 27.53], [1.52, -12.99, 29.44], [-2.01, -10.44, 6.6], [-4.02, -11.6, 7.88], [-4.02, -11.61, 10.67], [0.0, -13.93, 11.94], [-4.02, -11.61, 15.05], [-2.01, -12.77, 16.32], [-2.01, -12.77, 19.1], [-4.02, -11.61, 20.37], [-2.01, -12.77, 23.48], [4.03, -13.95, 24.76], [2.5, -10.89, 27.53], [-2.05, -12.73, 28.65], [-5.14, -0.45, 49.06], [1.47, -13.2, 49.47], [-2.74, -12.08, 48.72], [-2.31, -1.17, 47.24], [-0.23, -12.75, 46.78], [-3.19, -13.86, 46.37], [2.3, -13.36, 44.85], [-4.68, -0.56, 44.4], [-2.64, -12.19, 43.98], [-2.22, -1.22, 42.56], [-6.46, -0.13, 41.84], [0.25, -12.88, 41.8], [-5.18, -0.48, 39.26], [1.53, -13.23, 39.24], [-2.72, -12.15, 38.51], [-2.3, -1.17, 37.09], [-0.24, -12.79, 36.67], [-7.22, -0.0, 36.22], [2.3, -13.41, 34.66], [-4.6, -0.66, 34.25], [-2.52, -12.21, 33.86], [-2.1, -1.3, 32.4], [-6.35, -0.21, 31.73], [0.33, -12.94, 31.78], [-6.15, -3.93, 49.06], [-3.55, -2.75, 49.47], [-7.77, -1.63, 48.72], [-3.32, -4.65, 47.24], [-5.25, -2.3, 46.78], [-0.17, -3.42, 46.37], [-2.73, -2.91, 44.85], [-5.69, -4.04, 44.4], [-7.67, -1.74, 43.98], [-3.22, -4.7, 42.56], [0.58, -3.61, 41.84], [-4.78, -2.43, 41.8], [-6.18, -3.96, 39.26], [-3.49, -2.78, 39.24], [-7.74, -1.7, 38.51], [-3.3, -4.65, 37.09], [-5.27, -2.34, 36.67], [-0.19, -3.49, 36.22], [-2.72, -3.0, 34.67], [-5.59, -4.11, 34.2], [-7.55, -1.78, 33.87], [-3.15, -4.78, 32.34], [0.72, -3.65, 31.69], [-4.67, -2.45, 31.72], [0.89, -7.42, 49.06], [-4.56, -6.23, 49.47], [-0.73, -5.12, 48.72], [-4.33, -8.13, 47.24], [-6.26, -5.78, 46.78], [-1.18, -6.9, 46.37], [-3.73, -6.39, 44.85], [1.35, -7.52, 44.4], [-0.63, -5.22, 43.98], [-4.23, -8.18, 42.56], [-0.43, -7.09, 41.84], [-5.78, -5.92, 41.8], [0.86, -7.44, 39.26], [-4.5, -6.27, 39.24], [-0.7, -5.18, 38.51], [-4.31, -8.13, 37.09], [-6.27, -5.83, 36.67], [-1.19, -6.97, 36.22], [-3.74, -6.46, 34.66], [1.42, -7.6, 34.2], [-0.51, -5.24, 33.85], [-4.18, -8.24, 32.35], [-0.35, -7.14, 31.7], [-5.74, -5.98, 31.7], [-0.12, -10.9, 49.06], [2.48, -9.72, 49.47], [-1.73, -8.6, 48.72], [2.71, -11.62, 47.24], [0.78, -9.26, 46.78], [-2.18, -10.38, 46.37], [-4.74, -9.87, 44.85], [0.34, -11.0, 44.4], [-1.63, -8.71, 43.98], [2.81, -11.67, 42.56], [-1.43, -10.58, 41.84], [1.25, -9.4, 41.8], [-0.15, -10.93, 39.26], [2.54, -9.75, 39.24], [-1.71, -8.66, 38.51], [2.73, -11.62, 37.09], [0.77, -9.31, 36.67], [-2.2, -10.45, 36.22], [-4.73, -9.92, 34.68], [0.45, -11.0, 34.21], [-1.55, -8.72, 33.84], [2.91, -11.68, 32.4], [-1.36, -10.65, 31.71], [1.28, -9.45, 31.65]], "largest_force_eV_per_A": 0.055}, "notes_on_the_results": {"warnings": ["The Fermi level has reached r²SCAN's own conduction band, whose carriers hold it back, so the barriers are less sure. The edges are read just behind the relaxed atoms."]}, "run_times": ["structure search with the learned potential PET-MAD and D3 (192 atoms): 322 s on 16 vCPUs (AMD EPYC).", "r²SCAN+rVV10 potentials and edges of a bulk crystal in our DFT code (4 atoms): 8 s on 16 vCPUs (Intel Xeon).", "HSE06 band edges of a bulk crystal in our DFT code (4 atoms): 13 s on 16 vCPUs (AMD EPYC).", "r²SCAN+rVV10 relaxation of a slab in our DFT code, 4 runs (96 to 192 atoms): 69 to 3,811 s each on 16 vCPUs (AMD EPYC, Intel Xeon).", "r²SCAN+rVV10 single point of a slab in our DFT code (192 atoms): 746 s on 60 vCPUs (Intel Xeon).", "r²SCAN+rVV10 single point of a slab in our DFT code, 2 runs (96 atoms): 142 to 217 s each on 16 vCPUs (AMD EPYC, Intel Xeon)."]}